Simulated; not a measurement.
{"formula": "Ba3GaO4F", "space_group": "I4/mcm", "property": "phonon spectrum", "method": {"name": "harmonic phonons by finite displacements in r²SCAN", "program": "The DFT code for the forces and phonopy 4.13 for the interpolation, with our own scripts for the force constants and sums", "known_error": "In our tests of r²SCAN on insulators without moments, the highest optical frequency at Γ, without any longitudinal shift, was typically 1.3% from the measured one (91 crystals) and the entropy at 298 K 1.2% (62), with nine in ten within about 6 and 4%, but one soft polar mode was 30% too low."}, "notes": ["The force constants are from frozen waves at 4 distinct wavevectors, on a superlattice that is at least 14 Å across.", "The LO–TO splitting is from Born charges and ε∞ found by perturbation theory with r²SCAN.", "The optical frequencies at Γ are without the shift of the longitudinal modes.", "The sums over the modes are given whether or not the crystal survives to each temperature, and leave out anharmonicity and thermal expansion.", "An instability between the calculated wavevectors could be missed, as could a weak one to a uniform strain.", "The Debye temperature is that of a Debye spectrum with the same mean frequency, and can lie far from the usual one, which rests on the sound waves.", "The dispersion's lines are in the reciprocal axes of the conventional cell, and run from Γ up to the wave that doubles the primitive cell. A point with * is interpolated, which is least sure for the lowest branches, and can make a real mode imaginary. At ζ = 0 the longitudinal modes have their shift for that direction.", "Wavevectors q are in the reciprocal axes of the conventional cell.", "The remaining notes are on the crystal's structure and ground state.", "The gap in r²SCAN is typically 20 to 30% too narrow, by our tests."], "structure": {"cell": {"a": 7.231, "c": 11.728}, "sites": [["Ba", "4a", 0, 0, 0.25], ["Ba", "8h", 0.1687, 0.6687, 0], ["Ga", "4b", 0, 0.5, 0.25], ["O", "16l", 0.1413, 0.6413, 0.351], ["F", "4c", 0, 0, 0]], "relaxed_in": "r²SCAN", "starting_structure": "a guess, made by putting other elements into another crystal's structure, and relaxing or resizing it with learned potentials"}, "values": {"has_imaginary_modes": false, "highest_frequency_cm-1": 651, "optical_frequencies_at_gamma_cm-1": [38, 38, 55, 58, 58, 79, 79, 97, 98, 99, 99, 110, 122, 124, 124, 130, 130, 130, 135, 135, 136, 145, 167, 167, 169, 177, 195, 195, 208, 211, 261, 261, 263, 264, 264, 305, 307, 311, 311, 324, 324, 359, 362, 538, 538, 568, 568, 573, 588, 633, 633], "highest_longitudinal_frequency_at_gamma_cm-1": 645, "frequencies_at_zone_boundary_cm-1": {"q = (0, 0, 1)": [33, 52, 52, 56, 56, 70, 70, 90, 92, 94, 94, 98, 98, 113, 118, 118, 125, 127, 129, 129, 144, 144, 150, 156, 156, 169, 181, 186, 188, 201, 202, 202, 204, 261, 261, 278, 278, 287, 287, 292, 296, 332, 337, 337, 360, 371, 538, 538, 568, 568, 570, 639, 641, 651], "q = (1/2, 1/2, 0)": [39, 49, 49, 54, 65, 68, 82, 82, 85, 87, 91, 99, 104, 108, 116, 116, 131, 132, 133, 133, 135, 140, 149, 149, 153, 169, 171, 179, 187, 189, 206, 215, 218, 219, 265, 268, 272, 277, 277, 281, 291, 328, 338, 364, 380, 381, 538, 541, 570, 572, 580, 599, 633, 650], "q = (1/2, 0, 1/2)": [43, 43, 50, 50, 71, 71, 76, 76, 91, 91, 96, 96, 101, 101, 112, 112, 119, 119, 127, 127, 147, 147, 154, 154, 165, 165, 171, 171, 186, 186, 203, 203, 235, 235, 270, 270, 272, 272, 284, 284, 313, 313, 354, 354, 368, 368, 539, 539, 573, 573, 598, 598, 640, 640]}, "dispersion_cm-1": {"(ζ, 0, 0)": {"ζ = 0": [0, 0, 0, 38, 38, 55, 58, 72, 79, 79, 97, 98, 99, 99, 110, 122, 124, 126, 130, 130, 130, 135, 136, 145, 164, 167, 169, 177, 194, 195, 195, 208, 211, 261, 263, 263, 264, 291, 305, 307, 311, 324, 324, 359, 362, 382, 538, 538, 568, 573, 588, 621, 633, 633], "ζ = 1/2*": [44, 47, 49, 56, 60, 74, 80, 85, 88, 88, 96, 97, 100, 103, 105, 110, 116, 118, 131, 134, 137, 145, 155, 157, 163, 167, 172, 174, 175, 195, 197, 211, 229, 241, 270, 270, 272, 273, 277, 286, 314, 329, 330, 358, 362, 378, 538, 540, 572, 573, 590, 604, 635, 644], "ζ = 1": [33, 52, 52, 56, 56, 70, 70, 90, 92, 94, 94, 98, 98, 113, 118, 118, 125, 127, 129, 129, 144, 144, 150, 156, 156, 169, 181, 186, 188, 201, 202, 202, 204, 261, 261, 278, 278, 287, 287, 292, 296, 332, 337, 337, 360, 371, 538, 538, 568, 568, 570, 639, 641, 651]}, "(ζ, ζ, 0)": {"ζ = 0": [0, 0, 0, 38, 38, 55, 58, 72, 79, 79, 97, 98, 99, 99, 110, 122, 124, 126, 130, 130, 130, 135, 136, 145, 164, 167, 169, 177, 194, 195, 195, 208, 211, 261, 263, 263, 264, 291, 305, 307, 311, 324, 324, 359, 362, 382, 538, 538, 568, 573, 588, 621, 633, 633], "ζ = 1/4*": [29, 39, 41, 47, 59, 64, 69, 69, 87, 89, 96, 99, 103, 107, 110, 113, 117, 125, 127, 132, 132, 147, 148, 148, 157, 159, 177, 183, 184, 188, 199, 208, 209, 263, 265, 265, 269, 269, 287, 293, 302, 328, 343, 351, 362, 392, 538, 539, 569, 573, 585, 607, 633, 643], "ζ = 1/2": [39, 49, 49, 54, 65, 68, 82, 82, 85, 87, 91, 99, 104, 108, 116, 116, 131, 132, 133, 133, 135, 140, 149, 149, 153, 169, 171, 179, 187, 189, 206, 215, 218, 219, 265, 268, 272, 277, 277, 281, 291, 328, 338, 364, 380, 381, 538, 541, 570, 572, 580, 599, 633, 650]}, "(0, 0, ζ)": {"ζ = 0": [0, 0, 0, 38, 38, 55, 58, 58, 79, 79, 97, 98, 99, 110, 111, 122, 124, 124, 130, 130, 130, 135, 135, 136, 145, 167, 167, 177, 195, 195, 208, 211, 243, 261, 261, 263, 264, 264, 307, 311, 311, 324, 324, 359, 362, 370, 538, 538, 568, 568, 588, 633, 633, 645], "ζ = 1/2*": [36, 36, 50, 50, 51, 62, 62, 67, 90, 90, 91, 94, 97, 108, 115, 121, 121, 126, 133, 133, 138, 138, 146, 150, 159, 161, 161, 178, 198, 198, 200, 208, 227, 261, 261, 268, 268, 276, 300, 301, 301, 331, 331, 349, 363, 369, 537, 537, 569, 569, 578, 635, 643, 643], "ζ = 1": [33, 52, 52, 56, 56, 70, 70, 90, 92, 94, 94, 98, 98, 113, 118, 118, 125, 127, 129, 129, 144, 144, 150, 156, 156, 169, 181, 186, 188, 201, 202, 202, 204, 261, 261, 278, 278, 287, 287, 292, 296, 332, 337, 337, 360, 371, 538, 538, 568, 568, 570, 639, 641, 651]}}, "density_of_states": {"bin_width_cm-1": 40, "percent_of_modes": [1, 12, 17, 14, 11, 6, 9, 6, 4, 4, 0, 0, 0, 4, 6, 3, 2]}, "mean_frequency_cm-1": 235, "mean_frequency_by_element_cm-1": {"Ba": 102, "Ga": 249, "O": 334, "F": 227}, "debye_temperature_of_the_mean_frequency_K": 451, "widest_gap_cm-1": 145, "branch_groups": [{"branches": 46, "range_cm-1": [0, 392], "kinetic_energy_percent": {"Ba": 39, "O": 37, "F": 13, "Ga": 11}}, {"branches": 2, "range_cm-1": [537, 541], "kinetic_energy_percent": {"O": 85, "Ga": 15}}, {"branches": 6, "range_cm-1": [568, 651], "kinetic_energy_percent": {"O": 90}}], "zero_point_energy_meV_per_atom": 43.8, "vibrational_free_energy_meV_per_atom": {"50 K": 43, "100 K": 39, "200 K": 22, "298 K": -4, "600 K": -127, "1000 K": -346}, "vibrational_entropy_J_per_K_mol_atoms": {"50 K": 3.7, "100 K": 10.6, "200 K": 22.0, "298 K": 30.2, "600 K": 46.3, "1000 K": 58.7}, "isochoric_heat_capacity_J_per_K_mol_atoms": {"50 K": 6.7, "100 K": 13.2, "200 K": 19.2, "298 K": 21.7, "600 K": 24.0, "1000 K": 24.6}, "isochoric_specific_heat_at_298_K_J_per_g_K": 0.346, "mean_on_site_force_constant_N_per_m": {"Ba": 106, "Ga": 352, "O": 137, "F": 64}, "rms_displacement_along_one_axis_at_298_K_Å": {"Ba": 0.1, "Ga": 0.077, "O": 0.12, "F": 0.125}, "rms_displacement_along_one_axis_at_0_K_Å": {"Ba": 0.039, "Ga": 0.038, "O": 0.068, "F": 0.069}, "rms_displacement_by_axis_at_298_K_Å": {"Ba": {"c": 0.095, "perpendicular to c": 0.102}, "Ga": {"c": 0.064, "perpendicular to c": 0.082}, "O": {"c": 0.096, "perpendicular to c": 0.131}, "F": {"c": 0.169, "perpendicular to c": 0.095}}}, "ground_state": {"method": "r²SCAN", "program": "dft", "energy_above_hull_meV_per_atom": 0, "magnetic_order": "none"}, "notes_on_the_results": {"notes": ["The zone's boundary is listed only where a wave doubles the cell. The softest mode there has 47% of its kinetic energy on O, 32% on F and 22% on Ba. F moves furthest."]}, "run_times": {"this_property": ["r²SCAN single point (18 atoms, 4×4×4 k-mesh): 13 s on 4 vCPUs (AMD EPYC).", "r²SCAN single point, 41 runs: from 9 s (18 atoms, 4×4×4 k-mesh) to 27 s (36 atoms, 32 k-points) on 16 vCPUs (AMD EPYC), summing to 13 min.", "r²SCAN DFPT permittivity and Born charges with their ground state (18 atoms, 32 k-points, further k-points of its own for the field's response): 11 s on 16 vCPUs (AMD EPYC).", "phonopy, phonon spectrum and thermal properties from given force constants (18 atoms): 4 s on 4 vCPUs (AMD EPYC).", "phonopy, phonon density of states from given force constants (18 atoms): 2 s on 4 vCPUs (AMD EPYC).", "phonopy, phonon dispersion from given force constants (18 atoms): 2 s on 4 vCPUs (AMD EPYC).", "Together these used 3.4 vCPU-hours."]}}